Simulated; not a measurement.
{"title": "Ordered monolayers of R–COOH (R = octadecyl) on bare TiN(100)", "method": "Plane-wave PAW DFT in VASP 6.6.1, at 0 K with no vibrations. rev-vdW-DF2 relaxed the structures, and r²SCAN+rVV10, optB88-vdW and BEEF-vdW are single points on those. The three vdW-DFs use VASP's recommended PAW datasets at 500 eV, and r²SCAN+rVV10 harder ones at 600 eV. The single points have real-space projectors, a dipole correction and on a metal a finer mesh of k-points than the relaxations. Smearing is Gaussian, of 0.15 eV on a metal and otherwise 0.03, and energies are extrapolated to none. At each density, rigid molecules with extended chains were packed from random starts, the learned potential PET-MAD-S with D3 relaxed and varied the best of those, and DFT relaxed the lowest few. The free molecule is the lowest of up to four conformers, with its chain extended.", "known_errors": "This kind of calculation missed our marks against measured monolayers, each of which was compared at its measured density, or else at the one with the lowest energy per molecule. For 33 layers the change of work function was off by 0.5 to 0.6 eV (69 to 87%, by the functional), mostly too negative, which is about as poor as guessing one value. Only 8 of those were measured from a clean face, and there rev-vdW-DF2 was off by 0.4 eV (56%). The tilts of 22 were off by 23° (109%), mostly too large. The thicknesses of 13 were off by 18%, and the densities of 18 by 19%, both mostly too small. The energies are unchecked. A second, harder search of 55 random layers found a packing over 0.1 eV lower for 3 of them, by up to 0.3 eV (16%). It moved their changes of work function, which depend strongly on the packing, by about 0.14 eV (12%) on average, and by up to 1.6 eV. Finer k-points moved 16 layers' energies by at most 0.02 eV (0.3% on average). The layer is a perfect crystal with at most three molecules in its cell, on a flat face. So small a cell can space the heads unevenly, which overstates a layer's crowding. A real layer has disordered chains, domains and pinholes, and may rebuild the face, as thiolates do on Cu, Ag and Au by binding adatoms. The search started from the stated form of the head, with acidic protons free to move, so another form may be lower. No barrier to forming the layer, or to its falling apart, was calculated. The energies leave out the entropy that a gas loses on binding, and any solvent, so they don't by themselves say which density forms. ", "face": {"name": "bare TiN(100)", "made": "The slab was cut from the bulk crystal, with 4 atomic layers. The lowest 2 are held at the bulk's places. It keeps the lattice constants of r²SCAN+rVV10, and was relaxed again in each layer's own cell."}, "molecule": {"formula": "C₁₉H₃₈O₂", "smiles": "OC(=O)CCCCCCCCCCCCCCCCCC", "R": "octadecyl"}, "equation": "R–COOH → RCOO* + ½ H₂", "notation": "* marks what is on the face, and a negative energy is downhill from the clean face and the gas. A tilt is from the face's normal, and the thickness runs from the clean face's highest atom to each molecule's highest, both other than H, and is averaged over the cell's molecules. The change of work function is that of the vacuum level over the face, against that under the slab.", "layers": [{"molecules_per_nm²": 4.48, "area_per_molecule_Å²": 22.3, "molecules_in_the_cell": 2, "k_points": "4×10", "energy_of_the_equation_per_molecule_eV": {"rev-vdW-DF2": -3.78, "r²SCAN+rVV10": -4.02, "optB88-vdW": -4.57, "BEEF-vdW": -3.41}, "energy_per_area_in_rev-vdW-DF2_eV_per_nm²": -16.9, "change_of_work_function_eV": {"rev-vdW-DF2": 0.08, "r²SCAN+rVV10": 0.19, "optB88-vdW": 0.12, "BEEF-vdW": 0.22}, "work_function_of_the_clean_slab_eV": {"rev-vdW-DF2": 3.19, "r²SCAN+rVV10": 2.78, "optB88-vdW": 3.19, "BEEF-vdW": 3.14}, "tilt_of_each_tail_degrees": [36, 37], "thickness_Å": 21.2, "gauche_bonds_within_the_cell's_tails": 0, "each_molecule's_bonds_to_the_face_Å": ["O–Ti 2.06, O–Ti 2.08", "O–Ti 2.07, O–Ti 2.07"], "packings_relaxed_with_the_potential": 80, "DFT's_other_packings_above_it_eV_per_molecule": [0.03, 0.09]}, {"molecules_per_nm²": 3.74, "area_per_molecule_Å²": 26.8, "molecules_in_the_cell": 1, "k_points": "7×10", "energy_of_the_equation_per_molecule_eV": {"rev-vdW-DF2": -3.74, "r²SCAN+rVV10": -4.0, "optB88-vdW": -4.52, "BEEF-vdW": -3.37}, "energy_per_area_in_rev-vdW-DF2_eV_per_nm²": -14.0, "change_of_work_function_eV": {"rev-vdW-DF2": 0.14, "r²SCAN+rVV10": 0.25, "optB88-vdW": 0.18, "BEEF-vdW": 0.27}, "work_function_of_the_clean_slab_eV": {"rev-vdW-DF2": 3.2, "r²SCAN+rVV10": 2.8, "optB88-vdW": 3.2, "BEEF-vdW": 3.15}, "tilt_of_each_tail_degrees": [48], "thickness_Å": 18.0, "gauche_bonds_within_the_cell's_tails": 0, "each_molecule's_bonds_to_the_face_Å": ["O–Ti 2.07, O–Ti 2.08"], "packings_relaxed_with_the_potential": 80, "DFT's_other_packings_above_it_eV_per_molecule": [0.0, 0.06]}, {"molecules_per_nm²": 3.2, "area_per_molecule_Å²": 31.2, "molecules_in_the_cell": 2, "k_points": "5×6", "energy_of_the_equation_per_molecule_eV": {"rev-vdW-DF2": -3.61, "r²SCAN+rVV10": -3.87, "optB88-vdW": -4.39, "BEEF-vdW": -3.2}, "energy_per_area_in_rev-vdW-DF2_eV_per_nm²": -11.6, "change_of_work_function_eV": {"rev-vdW-DF2": 0.17, "r²SCAN+rVV10": 0.27, "optB88-vdW": 0.21, "BEEF-vdW": 0.29}, "work_function_of_the_clean_slab_eV": {"rev-vdW-DF2": 3.19, "r²SCAN+rVV10": 2.79, "optB88-vdW": 3.19, "BEEF-vdW": 3.15}, "tilt_of_each_tail_degrees": [56, 55], "thickness_Å": 15.7, "gauche_bonds_within_the_cell's_tails": 0, "each_molecule's_bonds_to_the_face_Å": ["O–Ti 2.07, O–Ti 2.10", "O–Ti 2.08, O–Ti 2.10"], "packings_relaxed_with_the_potential": 80, "DFT's_other_packings_above_it_eV_per_molecule": [0.02, 0.07]}], "between_the_densities": {"molecules_per_nm²_with_the_lowest_energy_per_molecule": {"rev-vdW-DF2": 4.48, "r²SCAN+rVV10": 4.48, "optB88-vdW": 4.48, "BEEF-vdW": 4.48}, "one_density_is_within_0.05_eV_of_the_lowest_in_every_method": true, "energy_of_each_added_molecule_eV": {"from 3.20 to 3.74 per nm²": {"rev-vdW-DF2": -4.5, "r²SCAN+rVV10": -4.8, "optB88-vdW": -5.3, "BEEF-vdW": -4.4}, "from 3.74 to 4.48 per nm²": {"rev-vdW-DF2": -4.0, "r²SCAN+rVV10": -4.1, "optB88-vdW": -4.8, "BEEF-vdW": -3.6}}, "note": "An added molecule's energy is a small difference between two layers, which magnifies their errors several times."}, "structure_of_one_layer": {"molecules_per_nm²": 4.48, "cell_Å": [[-0.0, 10.77, 0.0], [-4.142, -0.828, 0.0], [0.0, 0.0, 54.0]], "atoms_Å": ["Ti -0.41 2.07 1.00 held", "N -2.49 1.66 1.00 held", "Ti -2.49 1.66 3.11 held", "N -0.41 2.07 3.11 held", "Ti -0.41 2.07 5.23", "N -2.48 1.66 5.26", "Ti -2.46 1.65 7.37", "N -2.87 3.72 7.31", "Ti -2.90 3.73 1.00 held", "N -0.83 4.14 1.00 held", "Ti -0.83 4.14 3.11 held", "N -2.90 3.73 3.11 held", "Ti -2.89 3.73 5.23", "N -0.82 4.14 5.26", "Ti -0.81 4.15 7.37", "N -1.27 6.23 7.30", "Ti -3.73 7.87 1.00 held", "N -1.66 8.28 1.00 held", "Ti -1.66 8.28 3.11 held", "N -3.73 7.87 3.11 held", "Ti -3.73 7.87 5.24", "N -1.66 8.28 5.24", "Ti -1.67 8.28 7.23", "N -2.09 -0.44 7.31", "Ti -2.07 -0.41 1.00 held", "N 0.00 0.00 1.00 held", "Ti 0.00 0.00 3.11 held", "N -2.07 -0.41 3.11 held", "Ti -2.08 -0.40 5.22", "N -0.00 0.00 5.26", "Ti -0.01 -0.00 7.38", "N -0.39 2.09 7.32", "Ti -1.24 6.21 1.00 held", "N -3.31 5.80 1.00 held", "Ti -3.31 5.80 3.11 held", "N -1.24 6.21 3.11 held", "Ti -1.24 6.19 5.22", "N -3.32 5.80 5.26", "Ti -3.32 5.80 7.37", "N -3.74 7.87 7.37", "O -2.17 1.44 9.41", "C -1.29 0.74 10.00", "O -0.33 0.12 9.43", "C -1.42 0.59 11.50", "C -2.20 1.71 12.18", "C -2.39 1.50 13.68", "C -3.15 2.65 14.34", "C -3.43 2.46 15.83", "C -4.16 3.66 16.44", "C -4.53 3.48 17.91", "C -5.25 4.69 18.50", "C -5.65 4.50 19.97", "C -6.38 5.71 20.56", "C -6.78 5.51 22.02", "C -7.51 6.72 22.62", "C -7.91 6.52 24.08", "C -8.64 7.72 24.69", "C -9.02 7.51 26.16", "C -9.76 8.70 26.77", "C -10.12 8.50 28.24", "C -10.86 9.70 28.84", "H -0.41 0.47 11.93", "H -1.93 -0.39 11.66", "H -3.18 1.81 11.68", "H -1.68 2.67 12.00", "H -1.41 1.37 14.17", "H -2.94 0.55 13.85", "H -2.58 3.59 14.19", "H -4.11 2.80 13.81", "H -2.47 2.30 16.37", "H -4.02 1.55 15.98", "H -5.09 3.84 15.86", "H -3.54 4.57 16.32", "H -5.16 2.58 18.03", "H -3.61 3.28 18.50", "H -4.61 5.58 18.41", "H -6.16 4.89 17.90", "H -6.30 3.60 20.06", "H -4.75 4.28 20.57", "H -7.28 5.93 19.96", "H -5.73 6.60 20.48", "H -7.43 4.62 22.11", "H -5.88 5.29 22.63", "H -8.41 6.94 22.02", "H -6.86 7.62 22.54", "H -8.55 5.62 24.17", "H -7.00 6.30 24.68", "H -9.56 7.93 24.10", "H -8.01 8.62 24.60", "H -9.65 6.61 26.25", "H -8.11 7.31 26.74", "H -9.14 9.61 26.67", "H -10.68 8.90 26.19", "H -10.74 7.59 28.34", "H -9.20 8.30 28.82", "H -11.12 9.53 29.90", "H -11.79 9.90 28.29", "H -10.24 10.61 28.79", "O -0.63 4.46 9.41", "C -0.09 5.45 10.00", "O 0.57 6.39 9.41", "C -0.26 5.57 11.49", "C -1.08 6.81 11.89", "C -1.40 6.77 13.39", "C -2.18 7.98 13.91", "C -2.56 7.83 15.38", "C -3.28 9.04 15.98", "C -3.70 8.82 17.43", "C -4.38 10.04 18.06", "C -4.85 9.80 19.50", "C -5.50 11.03 20.13", "C -5.99 10.79 21.56", "C -6.63 12.03 22.19", "C -7.13 11.79 23.62", "C -7.77 13.03 24.26", "C -8.26 12.79 25.68", "C -8.89 14.02 26.33", "C -9.38 13.78 27.75", "C -10.02 15.01 28.39", "H 0.74 5.61 11.96", "H -0.76 4.65 11.85", "H -2.01 6.83 11.30", "H -0.51 7.72 11.63", "H -0.46 6.67 13.96", "H -1.98 5.85 13.61", "H -1.57 8.90 13.77", "H -3.09 8.13 13.30", "H -1.64 7.62 15.97", "H -3.20 6.93 15.50", "H -4.17 9.28 15.36", "H -2.62 9.92 15.92", "H -4.39 7.95 17.48", "H -2.82 8.54 18.03", "H -3.68 10.90 18.04", "H -5.25 10.34 17.44", "H -5.56 8.95 19.52", "H -3.98 9.48 20.11", "H -6.35 11.36 19.50", "H -4.78 11.87 20.13", "H -6.72 9.96 21.56", "H -5.14 10.46 22.19", "H -7.48 12.37 21.56", "H -5.90 12.86 22.19", "H -7.86 10.96 23.62", "H -6.29 11.45 24.25", "H -8.61 13.37 23.63", "H -7.03 13.86 24.26", "H -8.99 11.96 25.68", "H -7.41 12.44 26.31", "H -8.16 14.85 26.32", "H -9.75 14.36 25.70", "H -10.11 12.94 27.75", "H -8.53 13.44 28.38", "H -10.38 14.81 29.41", "H -10.89 15.36 27.79", "H -9.31 15.85 28.44"]}, "run_times": ["rev-vdW-DF2 relaxation of a molecule in VASP, with the learned potential PET-MAD-S choosing the steps, 2 runs (59 atoms): 527 to 528 s each on 32 vCPUs (AMD EPYC).", "single points of a molecule in VASP, in rev-vdW-DF2, optB88-vdW, BEEF-vdW (59 atoms): 360 s on 32 vCPUs (Intel Xeon).", "single points of a molecule in VASP, in r²SCAN+rVV10 (59 atoms): 431 s on 32 vCPUs (AMD EPYC).", "rev-vdW-DF2 relaxation of a molecule in VASP, with the learned potential PET-MAD-S choosing the steps (2 atoms): 160 s on 8 vCPUs (AMD EPYC).", "single points of a molecule in VASP, in rev-vdW-DF2, optB88-vdW, BEEF-vdW (2 atoms): 206 s on 8 vCPUs (AMD EPYC).", "single points of a molecule in VASP, in r²SCAN+rVV10 (2 atoms): 183 s on 8 vCPUs (AMD EPYC).", "search over packings with the learned potential PET-MAD-S and D3, 2 runs (156 to 172 atoms): 1,117 to 1,293 s each on 32 vCPUs (AMD EPYC).", "rev-vdW-DF2 relaxation in VASP, with the learned potential PET-MAD-S choosing the steps, 13 runs (56 to 172 atoms): 2,661 to 37,336 s each on 32 vCPUs (AMD EPYC, Intel Xeon).", "rev-vdW-DF2 relaxation in VASP, with the learned potential PET-MAD-S choosing the steps, 5 runs (24 to 40 atoms): 1,710 to 3,342 s each on 16 vCPUs (AMD EPYC, Intel Xeon).", "single points in VASP, in rev-vdW-DF2, optB88-vdW, BEEF-vdW, 5 runs (56 to 172 atoms): 3,419 to 11,925 s each on 32 vCPUs (AMD EPYC).", "single points in VASP, in rev-vdW-DF2, optB88-vdW, BEEF-vdW, 3 runs (24 to 40 atoms): 2,471 to 5,021 s each on 16 vCPUs (AMD EPYC, Intel Xeon).", "single points in VASP, in r²SCAN+rVV10, 6 runs (24 to 172 atoms): 4,100 to 19,665 s each on 32 vCPUs (AMD EPYC).", "single points in VASP, in rev-vdW-DF2, with spin, 3 runs (82 to 172 atoms): 1,299 to 3,984 s each on 32 vCPUs (AMD EPYC, Intel Xeon).", "search over packings with the learned potential PET-MAD-S and D3 (82 atoms): 398 s on 16 vCPUs (AMD EPYC)."]}